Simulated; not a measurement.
{"formula": "MgRuAl4", "space_group": "Pmma", "property": "plasma frequency and Fermi velocity", "method": {"name": "r²SCAN", "program": "The DFT code and BoltzTraP2 26.3.1", "known_error": "In our tests on 28 metals, its plasma frequencies missed the measured ones by 13% in the median and were mostly too high, most of all in the magnets Fe and FeSn, at 1.7 and 2.6 times the measured."}, "notes": ["BoltzTraP2 interpolated the bands from 196 irreducible k-points. The sums over the Fermi surface are at 300 K, without spin–orbit coupling. The plasma frequency is Drude's, unscreened. All electrons are taken to have one mean free path λ, which isn't calculated. Correlations that make electrons heavier are left out."], "caution": "The crystal's structure or ground state is in some doubt; see the notes after the results.", "structure": {"cell": {"a": 8.551, "b": 3.156, "c": 7.252}, "sites": [["Mg", "2e", 0.25, 0, 0.4419], ["Ru", "2e", 0.25, 0, 0.8219], ["Al", "2a", 0, 0, 0], ["Al", "2f", 0.25, 0.5, 0.0991], ["Al", "4j", 0.0421, 0.5, 0.6854]], "relaxed_in": "r²SCAN", "starting_structure": "a guess, made by putting other elements into a known structure and scaling its cell"}, "values": {"plasma_frequency_eV": 3.84, "rms_fermi_velocity_1e5_m_per_s": 5.98, "resistivity_times_mean_free_path_1e-16_ohm_m2": 21.9, "lowest_plasma_frequency_eV": 3.66, "highest_plasma_frequency_eV": 4.09, "resistivity_times_mean_free_path_along_best_axis_1e-16_ohm_m2": 19.8, "resistivity_times_mean_free_path_along_worst_axis_1e-16_ohm_m2": 24.0}, "ground_state": {"method": "r²SCAN", "program": "dft", "energy_above_hull_meV_per_atom": 56, "magnetic_order": "none"}, "notes_on_the_results": {"notes": ["The plasma frequency is 4.09 eV along c, 3.75 along a and 3.66 along b, with a root mean square of 3.84. On their own k-mesh, these sums have 0.26 states per eV and atom at the Fermi level.", "The resistivity times λ is 19.8 × 10⁻¹⁶ Ω m² along c, 22.4 along b and 24.0 along a, with a harmonic mean of 21.9.", "The remaining notes are on the crystal's structure and ground state.", "The crystal's relaxation moved far from the starting structure."]}, "run_times": {"this_property": ["r²SCAN single point with band energies, 3 runs (12 atoms, 216 k-points): from 6 s (bands at 320 k-points) to 8 s (bands at 196 k-points) on 16 vCPUs, summing to 21 s.", "BoltzTraP2, band interpolation and Boltzmann transport, 2 runs (12 atoms): 5 s (4 bands, 84 irreducible k-points) and 5 s (5 bands, 196 irreducible k-points) on 4 vCPUs (Intel Xeon).", "Together these used 6.3 vCPU-minutes."]}}